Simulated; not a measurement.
{"formula": "LiSr3PtO6", "space_group": "R-3c", "property": "plasma frequency and Fermi velocity", "method": {"name": "r²SCAN", "program": "The DFT code and BoltzTraP2 26.3.1", "known_error": "In our tests on 28 metals, its plasma frequencies missed the measured ones by 13% in the median and were mostly too high, most of all in the magnets Fe and FeSn, at 1.7 and 2.6 times the measured."}, "notes": ["BoltzTraP2 interpolated the bands from 1551 irreducible k-points. The sums over the Fermi surface are at 300 K, without spin–orbit coupling. The plasma frequency is Drude's, unscreened. All electrons are taken to have one mean free path λ, which isn't calculated. Correlations that make electrons heavier are left out.", "These are the figures of the magnetic order that is given, and can change much with that order.", "The remaining notes are on the crystal's structure and ground state.", "Without a U, r²SCAN can turn an insulating oxide or halide with moments into a metal.", "The magnetic orders were compared without spin–orbit coupling, which is strong on Pt, and can change which is lowest.", "r²SCAN can give a metal moments that are too large, or that the real one lacks, and can choose the wrong order."], "caution": "The crystal's structure or ground state is in some doubt; see the notes after the results.", "values": {"plasma_frequency_eV": 1.02, "rms_fermi_velocity_1e5_m_per_s": 1.04, "resistivity_times_mean_free_path_1e-16_ohm_m2": 54.5, "lowest_plasma_frequency_eV": 0.87, "highest_plasma_frequency_eV": 1.27, "resistivity_times_mean_free_path_along_best_axis_1e-16_ohm_m2": 40.3, "resistivity_times_mean_free_path_along_worst_axis_1e-16_ohm_m2": 66.2, "spin_polarisation_of_current_percent": -99}, "structure": {"cell": {"a": 9.626, "c": 11.153}, "sites": [["Li", "6a", 0, 0, 0.25], ["Sr", "18e", 0.36, 0, 0.25], ["Pt", "6b", 0, 0, 0], ["O", "36f", 0.0215, 0.1756, 0.3932]], "relaxed_in": "r²SCAN", "starting_structure": "a guess, made by putting other elements into another crystal's structure, and relaxing or resizing it with learned potentials"}, "ground_state": {"method": "r²SCAN", "program": "dft", "energy_above_hull_meV_per_atom": 0, "magnetic_order": "ferromagnetic"}, "notes_on_the_results": {"notes": ["The plasma frequency is 0.87 eV in the ab plane and 1.27 along c, with a root mean square of 1.02.", "The resistivity times λ is 66.2 × 10⁻¹⁶ Ω m² in the ab plane and 40.3 along c, with a harmonic mean of 54.5.", "The mean plasma frequency is 0.07 eV for the majority spin and 1.02 eV for the minority spin, which add in squares. In these sums the two spins have 0.00 and 0.50 states per eV and atom. With one relaxation time, the current's spin polarisation is 99%, in favour of the minority spin.", "The remaining notes are on the crystal's structure and ground state.", "The Pt ions lie on a symmetry axis and, by a rough count from the net moment, may have their d level partly filled. Uniform strains that split it led to no clearly lower state, but no run started from a Jahn–Teller distortion that alternates from ion to ion. So r²SCAN could have missed a gap that needs such a distortion, or an order of the orbitals or charges.", "The ground state's Fermi level lies about 0.3 eV below a gap of about 2.9 eV, with 2 holes between them for every 22 atoms.", "Spin–orbit coupling takes the ground state's largest spin moment from 0.32 to 0.19 μB."]}, "run_times": {"this_property": ["r²SCAN single point with band energies, 11 runs (22 atoms, 8×8×8 k-mesh, spin-polarised): from 35 s (bands at 88 k-points) to 2.1 min (bands at 568 k-points) on 16 vCPUs, summing to 16 min.", "BoltzTraP2, band interpolation and Boltzmann transport, 5 runs (22 atoms, 11 bands): from 3 s (38 irreducible k-points) to 17 s (1,551 irreducible k-points) on 4 vCPUs (Intel Xeon), summing to 32 s.", "Together these used 4.4 vCPU-hours."]}}